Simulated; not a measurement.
{"subject": "Diffusion of Mg along the coincidence interface of Rh(111) with Al-terminated α-Al2O3(0001)", "series": ["Solutes and the host's own atoms diffusing along the coincidence interface of Rh(111) with Al-terminated α-Al2O3(0001), in which the moving element changes", "Diffusion of Mg along interfaces of Rh (fcc), in which the liner or cap changes"], "method": "Plane-wave PAW r²SCAN, at a cutoff of 540 eV, with no spin–orbit coupling, zero-point energy, tunnelling or entropy. The periodic cell has 164 sites and one defect, 9.3 Å from its images. Its size is fixed, as are the atoms at its second interface, 15.2 Å away through the Rh and 9.7 Å on the other side. The perfect crystal's cell has 108 sites, and meshes that are about as dense. A learned potential proposed the defect's forms and the hops between them, some of several atoms at once, from 4.5 Å into the Rh, where heights are negative, to 1.0 Å beyond the interface. The guest wasn't tried on the sites of the Al2O3 or inside that, where it may lie lower. An optimiser of ours then relaxed on r²SCAN's forces the forms that might be lowest, and the forms and saddles of the lowest routes, aiming at 0.03 eV/Å, on 6 k-points and with a Gaussian smearing of 0.25 eV. Those runs had no spin. It passed by those of the host's hops that the potential, corrected by the case's DFT results, put about 0.3 eV or more under their route's top. Hops in which atoms pass from site to site in a ring round the cell were left out. Each relaxed hop was traced from end to end, in steps that move no atom by more than about 1 Å, so a short one may have no points but its ends and its top. No frequencies were calculated. Each energy is a single point on 33 k-points, with a search for lower electronic states, extrapolated from a smearing of 0.15 eV. There the program solves a few k-points and interpolates to the rest, and the search's trials take a coarser mesh. The other methods are such single points on r²SCAN's deciding structures, on 33 k-points, scaled to their own volume of Rh: PBEsol (510 eV, lengths × 0.9943) and RPBE (510 eV, lengths × 1.0142). Lengths, charges and moments are r²SCAN's. A route is a chain of hops that carries Mg on without end, at least partly along the named direction, and its migration barrier is its highest point over that defect's lowest form. A guest and its vacancy or extra atom travel together, within about half the cell's width, so routes on which they part are left out. Each activation energy counts from the lowest state in its own cell, so where the interface binds the mover it can have a higher one than the crystal and still carry more. An activation energy adds the cost of forming that defect from the lowest state of Mg in the same cell, with the host's atoms taken from or given to the perfect crystal.", "known_errors": "In random cases without a gap, a second search, twice as hard and on another potential, changed the easiest direction's value by 0.03 eV on average (2% of the mean value), and by over 0.1 eV in 4 of 32, and the other direction's by 0.02 eV on average (1% of the mean value), and by over 0.1 eV in 3 of 32. In tests, mostly of metals' grain boundaries, a new search in a cell of about twice the area changed the easiest direction's value by 0.15 eV on average (8% of the mean value), and by over 0.1 eV in 7 of 12, and the other direction's by 0.13 eV on average (6% of the mean value), and by over 0.1 eV in 3 of 11. One ordered boundary or interface at 0 K isn't a real one, which is more disordered and has many routes.", "lab_check": "This sort missed its lab check, of activation energies along wires' interfaces. Differences between liners or caps were off by 0.39 eV, or 128% of their measured size. Real liners and caps are often amorphous, and ours are crystals.", "clean_interface": {"method": "r²SCAN", "surface_cells_of_wire_and_partner": [3, 1], "angle_between_their_shortest_lattice_vectors_deg": 30.0, "wire_strain_percent": 0, "partner_principal_strains_percent": [-2.2, -2.2], "wire_thickness_A": 15.2, "partner_thickness_A": 9.7, "wire_atoms_in_a_full_layer": 12, "wire_atoms_added_at_the_interface": 0, "wires_outer_layers": [{"atoms": 12, "spacing_from_the_partners_first_layer_A": 1.94}], "pairs_across_the_interface": {"Rh-Al": {"shortest_A": 2.54, "within_3.16_A": {"pairs_per_nm2": 16.0, "mean_A": 2.54}}, "Rh-O": {"shortest_A": 2.33, "within_2.5_A": {"pairs_per_nm2": 16.0, "mean_A": 2.33}}}, "work_of_separation_J_m2": 1.43, "work_of_parting_one_layer_within_the_wire_J_m2": 4.7, "found_by": "learned potentials' searches over translations and the number of the wire's atoms, with the lowest forms relaxed in r²SCAN. The orientation and termination were chosen, and the interface was kept sharp.", "works_between_the_materials": "They're of this form in a slab with the oxide's far face bare, since a second interface raises them."}, "in_the_perfect_crystal": [{"defect": "Mg on a site", "searched": {"PET-MAD": {"starts": 5, "forms": 1}, "r²SCAN": {"forms": 1}}, "forms": [{"form": "A", "Mg": {"neighbours_A": {"Rh": [2.7, 2.7, 2.7, 2.7, 2.7, 2.7, 2.7, 2.7, 2.7, 2.7, 2.7, 2.7]}, "next_atom_beyond_those_A": 3.78, "Voronoi_volume_A3": 14.0, "from_the_nearest_Rh_site_A": 0.0, "Bader_charge_e": 1.62}, "over_the_lowest_form_eV": {"r²SCAN": 0.0}}], "lowest_form_over_the_lowest_state_of_Mg_here_eV": {"r²SCAN": 0.0, "PBEsol": 0.0, "RPBE": 0.0}}, {"defect": "Mg in place of Rh, with one Rh vacancy", "searched": {"PET-MAD": {"starts": 20, "forms": 7, "paths": 19}, "r²SCAN": {"forms": 6, "paths": 2, "further_tops_looked_at": 5}}, "forms": [{"form": "A", "Mg": {"neighbours_A": {"Rh": [2.69, 2.69, 2.69, 2.69, 2.71, 2.71, 2.72, 2.72, 2.72, 2.72, 2.73, 2.76]}, "next_atom_beyond_those_A": 3.75, "Voronoi_volume_A3": 14.1, "from_the_nearest_Rh_site_A": 0.04, "Bader_charge_e": 1.62}, "emptiest_Rh_site_before_it_was_emptied": {"neighbours_A": {"Rh": [2.69, 2.69, 2.69, 2.69, 2.69, 2.69, 2.69, 2.69, 2.69, 2.69, 2.69, 2.69]}, "next_atom_beyond_those_A": 3.8, "Voronoi_volume_A3": 13.7}, "nearest_atom_to_that_site_now_A": 2.61, "Mg_to_that_A": 5.33, "over_the_lowest_form_eV": {"r²SCAN": 0.0}}, {"form": "B", "Mg": {"neighbours_A": {"Rh": [2.66, 2.66, 2.66, 2.66, 2.69, 2.69, 2.76, 2.76, 2.76, 2.76, 2.82]}, "next_atom_beyond_those_A": 3.65, "Voronoi_volume_A3": 15.4, "from_the_nearest_Rh_site_A": 0.14, "Bader_charge_e": 1.61}, "emptiest_Rh_site_before_it_was_emptied": {"neighbours_A": {"Rh": [2.69, 2.69, 2.69, 2.69, 2.69, 2.69, 2.69, 2.69, 2.69, 2.69, 2.69, 2.69]}, "next_atom_beyond_those_A": 3.8, "Voronoi_volume_A3": 13.7}, "nearest_atom_to_that_site_now_A": 2.55, "Mg_to_that_A": 2.55, "over_the_lowest_form_eV": {"r²SCAN": 0.04}}, {"form": "C", "Mg": {"neighbours_A": {"Rh": [2.7, 2.7, 2.7, 2.7, 2.7, 2.7, 2.7, 2.7, 2.7, 2.7, 2.71, 2.71]}, "next_atom_beyond_those_A": 3.78, "Voronoi_volume_A3": 14.0, "from_the_nearest_Rh_site_A": 0.0, "Bader_charge_e": 1.62}, "emptiest_Rh_site_before_it_was_emptied": {"neighbours_A": {"Rh": [2.69, 2.69, 2.69, 2.69, 2.69, 2.69, 2.69, 2.69, 2.69, 2.69, 2.69, 2.69]}, "next_atom_beyond_those_A": 3.8, "Voronoi_volume_A3": 13.7}, "nearest_atom_to_that_site_now_A": 2.64, "Mg_to_that_A": 6.58, "over_the_lowest_form_eV": {"r²SCAN": 0.08}}, {"form": "D", "Mg": {"neighbours_A": {"Rh": [2.69, 2.69, 2.7, 2.7, 2.7, 2.71, 2.71, 2.71, 2.71, 2.71, 2.72, 2.72]}, "next_atom_beyond_those_A": 3.78, "Voronoi_volume_A3": 14.0, "from_the_nearest_Rh_site_A": 0.01, "Bader_charge_e": 1.61}, "emptiest_Rh_site_before_it_was_emptied": {"neighbours_A": {"Rh": [2.69, 2.69, 2.69, 2.69, 2.69, 2.69, 2.69, 2.69, 2.69, 2.69, 2.69, 2.69]}, "next_atom_beyond_those_A": 3.8, "Voronoi_volume_A3": 13.7}, "nearest_atom_to_that_site_now_A": 2.63, "Mg_to_that_A": 4.65, "over_the_lowest_form_eV": {"r²SCAN": 0.08}}], "lowest_form_over_the_lowest_state_of_Mg_here_eV": {"r²SCAN": 1.74, "PBEsol": 1.97, "RPBE": 1.64}, "main_hops": [{"hop": 1, "between_forms": ["B", "B"], "atoms_that_move_A": [["Mg", 2.4]], "Mg_at_the_top": {"neighbours_A": {"Rh": [2.46, 2.46, 2.46, 2.47]}, "next_atom_beyond_those_A": 2.95, "Voronoi_volume_A3": 17.4, "Bader_charge_e": 1.6}, "top_over_its_two_ends_eV": {"r²SCAN": [0.67, 0.67]}, "top_over_the_lowest_form_eV": {"r²SCAN": 0.71}}, {"hop": 2, "between_forms": ["B", "D"], "atoms_that_move_A": [["Rh", 2.59]], "Rh_at_the_top": {"neighbours_A": {"Rh": [2.46, 2.46, 2.47, 2.47, 2.87, 2.91, 2.93, 2.93]}, "next_atom_beyond_those_A": 3.41, "Voronoi_volume_A3": 17.2, "Bader_charge_e": 0.05}, "top_over_its_two_ends_eV": {"r²SCAN": [1.81, 1.77]}, "top_over_the_lowest_form_eV": {"r²SCAN": 1.85}}], "lowest_route_in_any_direction": {"hops_in_a_repeat": 7, "repeat_A": 2.69, "highest_hop": 2, "migration_barrier_eV": {"r²SCAN": 1.85, "PBEsol": 1.95, "RPBE": 1.68}}}, {"defect": "Mg as an interstitial, or on a site beside an interstitial Rh atom", "not_calculated": "The learned potential put this defect's forms, and any routes that it found, over 1 eV above another's."}], "at_the_interface": [{"defect": "Mg on a site", "searched": {"PET-MAD": {"starts": 20, "forms": 4}, "r²SCAN": {"forms": 3}}, "forms": [{"form": "A", "Mg": {"height_A": -0.76, "neighbours_A": {"O": [2.09]}, "next_atom_beyond_those_A": 2.61, "Voronoi_volume_A3": 13.9, "from_the_nearest_Rh_site_A": 0.23, "moment_muB": -0.0}, "over_the_lowest_form_eV": {"r²SCAN": 0.0}}]}, {"defect": "Mg in place of Rh, with one Rh vacancy", "searched": {"PET-MAD": {"starts": 82, "forms": 70, "paths": 242}, "r²SCAN": {"forms": 14, "paths": 10, "further_tops_looked_at": 1}}, "forms": [{"form": "A", "Mg": {"height_A": -0.58, "neighbours_A": {"O": [1.97]}, "next_atom_beyond_those_A": 2.63, "Voronoi_volume_A3": 15.7, "from_the_nearest_Rh_site_A": 0.47, "Bader_charge_e": 1.64, "moment_muB": 0.0}, "emptiest_Rh_site_before_it_was_emptied": {"height_A": -0.97, "neighbours_A": {"O": [2.33], "Al": [2.54], "Rh": [2.61, 2.61, 2.62, 2.62, 2.66, 2.67, 2.71, 2.84, 2.84]}, "next_atom_beyond_those_A": 3.47, "Voronoi_volume_A3": 13.5}, "nearest_atom_to_that_site_now_A": 2.31, "Mg_to_that_A": 2.4, "host_atoms_well_off_their_sites": 1, "over_the_lowest_form_eV": {"r²SCAN": 0.0}}, {"form": "B", "Mg": {"height_A": -0.6, "neighbours_A": {"O": [1.98]}, "next_atom_beyond_those_A": 2.66, "Voronoi_volume_A3": 15.6, "from_the_nearest_Rh_site_A": 0.41, "Bader_charge_e": 1.64, "moment_muB": -0.0}, "emptiest_Rh_site_before_it_was_emptied": {"height_A": -0.97, "neighbours_A": {"O": [2.33], "Al": [2.54], "Rh": [2.61, 2.61, 2.62, 2.62, 2.66, 2.67, 2.71, 2.84, 2.84]}, "next_atom_beyond_those_A": 3.47, "Voronoi_volume_A3": 13.5}, "nearest_atom_to_that_site_now_A": 2.31, "Mg_to_that_A": 2.48, "host_atoms_well_off_their_sites": 1, "over_the_lowest_form_eV": {"r²SCAN": 0.03}}, {"form": "C", "Mg": {"height_A": -0.61, "neighbours_A": {"O": [1.98]}, "next_atom_beyond_those_A": 2.66, "Voronoi_volume_A3": 14.4, "from_the_nearest_Rh_site_A": 0.36, "Bader_charge_e": 1.65, "moment_muB": -0.0}, "emptiest_Rh_site_before_it_was_emptied": {"height_A": -0.97, "neighbours_A": {"O": [2.33], "Al": [2.54], "Rh": [2.61, 2.61, 2.62, 2.62, 2.66, 2.67, 2.71, 2.84, 2.84]}, "next_atom_beyond_those_A": 3.47, "Voronoi_volume_A3": 13.5}, "nearest_atom_to_that_site_now_A": 2.31, "Mg_to_that_A": 5.26, "host_atoms_well_off_their_sites": 1, "over_the_lowest_form_eV": {"r²SCAN": 0.08}}, {"form": "D", "Mg": {"height_A": -0.59, "neighbours_A": {"O": [1.97]}, "next_atom_beyond_those_A": 2.66, "Voronoi_volume_A3": 14.3, "from_the_nearest_Rh_site_A": 0.39, "Bader_charge_e": 1.64, "moment_muB": -0.0}, "emptiest_Rh_site_before_it_was_emptied": {"height_A": -0.97, "neighbours_A": {"O": [2.33], "Al": [2.54], "Rh": [2.61, 2.61, 2.62, 2.62, 2.66, 2.67, 2.71, 2.84, 2.84]}, "next_atom_beyond_those_A": 3.47, "Voronoi_volume_A3": 13.5}, "nearest_atom_to_that_site_now_A": 2.33, "Mg_to_that_A": 4.63, "host_atoms_well_off_their_sites": 1, "over_the_lowest_form_eV": {"r²SCAN": 0.17}}, {"form": "E", "Mg": {"height_A": -0.74, "neighbours_A": {"O": [2.07]}, "next_atom_beyond_those_A": 2.56, "Voronoi_volume_A3": 15.5, "from_the_nearest_Rh_site_A": 0.36, "Bader_charge_e": 1.63, "moment_muB": -0.0}, "emptiest_Rh_site_before_it_was_emptied": {"height_A": -0.97, "neighbours_A": {"O": [2.33], "Al": [2.54], "Rh": [2.61, 2.61, 2.62, 2.62, 2.66, 2.67, 2.71, 2.84, 2.84]}, "next_atom_beyond_those_A": 3.47, "Voronoi_volume_A3": 13.5}, "nearest_atom_to_that_site_now_A": 2.35, "Mg_to_that_A": 2.35, "over_the_lowest_form_eV": {"r²SCAN": 0.83}}, {"form": "F", "Mg": {"height_A": -0.76, "neighbours_A": {"O": [2.09]}, "next_atom_beyond_those_A": 2.58, "Voronoi_volume_A3": 15.3, "from_the_nearest_Rh_site_A": 0.27, "Bader_charge_e": 1.63, "moment_muB": -0.0}, "emptiest_Rh_site_before_it_was_emptied": {"height_A": -0.97, "neighbours_A": {"O": [2.33], "Al": [2.54], "Rh": [2.61, 2.61, 2.62, 2.62, 2.66, 2.67, 2.71, 2.84, 2.84]}, "next_atom_beyond_those_A": 3.47, "Voronoi_volume_A3": 13.5}, "nearest_atom_to_that_site_now_A": 2.36, "Mg_to_that_A": 2.47, "over_the_lowest_form_eV": {"r²SCAN": 0.88}}, {"form": "G", "Mg": {"height_A": -0.57, "neighbours_A": {"O": [1.96]}, "next_atom_beyond_those_A": 2.66, "Voronoi_volume_A3": 14.4, "from_the_nearest_Rh_site_A": 0.4, "moment_muB": -0.0}, "emptiest_Rh_site_before_it_was_emptied": {"height_A": -3.13, "neighbours_A": {"Rh": [2.69, 2.69, 2.69, 2.69, 2.69, 2.69, 2.69, 2.69, 2.69, 2.71, 2.71, 2.71]}, "next_atom_beyond_those_A": 3.71, "Voronoi_volume_A3": 13.8}, "nearest_atom_to_that_site_now_A": 2.59, "Mg_to_that_A": 4.81, "host_atoms_well_off_their_sites": 1, "over_the_lowest_form_eV": {"r²SCAN": 0.97}}], "main_hops": [{"hop": 1, "between_forms": ["E", "F"], "atoms_that_move_A": [["Mg", 2.19]], "Mg_at_the_top": {"height_A": -0.5, "neighbours_A": {"O": [2.07, 2.44], "Rh": [2.45, 2.58, 2.75], "Al": [2.59]}, "next_atom_beyond_those_A": 2.88, "Voronoi_volume_A3": 15.9, "Bader_charge_e": 1.64, "moment_muB": 0.0}, "top_over_its_two_ends_eV": {"r²SCAN": [0.32, 0.27]}, "top_over_the_lowest_form_eV": {"r²SCAN": 1.16}}, {"hop": 2, "between_forms": ["one that isn't listed", "one that isn't listed"], "atoms_that_move_A": [["Rh", 2.63]], "Rh_at_the_top": {"height_A": -1.98, "neighbours_A": {"Rh": [2.49, 2.51, 2.52, 2.53, 2.75, 2.89, 2.89, 2.96], "Al": [2.74]}, "next_atom_beyond_those_A": 3.46, "Voronoi_volume_A3": 16.7, "Bader_charge_e": -0.13, "moment_muB": 0.02}, "top_over_the_lowest_form_eV": {"r²SCAN": 1.68}}, {"hop": 3, "between_forms": ["G", "D"], "atoms_that_move_A": [["Rh", 2.63]], "Rh_at_the_top": {"height_A": -1.99, "neighbours_A": {"Rh": [2.49, 2.51, 2.52, 2.53, 2.76, 2.88, 2.91, 2.94], "Al": [2.75]}, "next_atom_beyond_those_A": 3.46, "Voronoi_volume_A3": 16.7, "Bader_charge_e": -0.12, "moment_muB": 0.03}, "top_over_its_two_ends_eV": {"r²SCAN": [0.73, 1.54]}, "top_over_the_lowest_form_eV": {"r²SCAN": 1.7}}], "lowest_route_along_[-101]": {"hops_in_a_repeat": 15, "repeat_A": {"[-101]": 4.03, "[1-21]": 2.33}, "highest_hop": 3, "migration_barrier_eV": {"r²SCAN": 1.7, "PBEsol": 1.9, "RPBE": 1.61}}, "lowest_route_along_[1-21]": {"hops_in_a_repeat": 15, "repeat_A": {"[-101]": 4.03, "[1-21]": 2.33}, "highest_hop": 3, "migration_barrier_eV": {"r²SCAN": 1.7, "PBEsol": 1.9, "RPBE": 1.61}}}, {"defect": "Mg as an interstitial, or on a site beside an interstitial Rh atom", "searched": {"PET-MAD": {"starts": 100, "paths": 49}, "r²SCAN": {"paths": 2}}, "main_hops": [{"hop": 1, "between_forms": ["B", "C"], "atoms_that_move_A": [["Mg", 2.46]], "Mg_at_the_top": {"height_A": 0.37, "neighbours_A": {"O": [1.84, 1.87]}, "next_atom_beyond_those_A": 2.31, "Voronoi_volume_A3": 10.3, "Bader_charge_e": 1.66, "moment_muB": 0.0}}, {"hop": 2, "between_forms": ["C", "D"], "atoms_that_move_A": [["Al", 1.14]], "Al_at_the_top": {"height_A": 1.43, "neighbours_A": {"O": [1.69, 1.7, 1.71]}, "next_atom_beyond_those_A": 2.39, "Voronoi_volume_A3": 9.1, "Bader_charge_e": 2.55, "moment_muB": 0.0}}], "lowest_route_along_[-101]": {"hops_in_a_repeat": 6, "repeat_A": {"[-101]": 4.03, "[1-21]": 2.33}, "highest_hop": 2}, "lowest_route_along_[1-21]": {"hops_in_a_repeat": 6, "repeat_A": {"[-101]": 4.03, "[1-21]": 2.33}, "highest_hop": 2}}], "no_result": "These searches give no activation energy along the interface, since its energies there include the clean cell's own gain.", "run_times": ["search for forms and paths on the learned potential PET-MAD, 17 runs (107 to 165 atoms): 2 to 2,742 s each on 8 vCPUs (AMD EPYC, Intel Xeon).", "search for forms and paths on the learned potential PET-MAD, 2 runs (163 to 165 atoms): 1,337 to 1,614 s each on 16 vCPUs (AMD EPYC, Intel Xeon).", "force constants on the learned potential PET-MAD, from which DFT's optimiser starts, 15 runs (163 to 165 atoms): 52 to 288 s each on 8 vCPUs (AMD EPYC, Intel Xeon).", "r²SCAN relaxations of forms, paths and saddles in the DFT code, 16 runs (163 to 165 atoms): 15 to 126 s each on one H100.", "r²SCAN single point, with a search for lower electronic states, in the DFT code, 24 runs (107 to 165 atoms): 39 to 136 s each on one H100.", "PBEsol stresses of the perfect crystal, for its lattice, in the DFT code (1 atoms): 6 s on 16 vCPUs (AMD EPYC).", "PBEsol single point, with a search for lower electronic states, in the DFT code, 13 runs (107 to 165 atoms): 22 to 40 s each on one H100.", "RPBE stresses of the perfect crystal, for its lattice, in the DFT code (1 atoms): 5 s on 16 vCPUs (AMD EPYC).", "RPBE single point, with a search for lower electronic states, in the DFT code, 13 runs (107 to 165 atoms): 24 to 36 s each on one H100.", "r²SCAN single point, with a search for lower electronic states, in the DFT code, 2 runs (108 to 164 atoms): 37 to 96 s each on one H200.", "PBEsol single point, with a search for lower electronic states, in the DFT code (164 atoms): 34 s on one H200.", "RPBE single point, with a search for lower electronic states, in the DFT code (164 atoms): 40 s on one H200.", "r²SCAN relaxations of forms, paths and saddles in the DFT code, 9 runs (107 to 108 atoms): 295 to 842 s each on 8 vCPUs (AMD EPYC 9755, Intel Xeon, Intel Xeon Platinum 8488C)."]}